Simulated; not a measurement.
{"material": "Pm-3m NdCd(100) on I4₁/amd HfSiO₄(101)", "family": "metals on semiconductors and insulators", "design": {"substrate": "HfSiO4", "film": "NdCd", "fit": 1}, "method": "One abrupt interface between two stoichiometric slabs in vacuum, at 0 K, with the film strained to the substrate. Indices are on the axes of each space group's standard setting. Each crystal was relaxed beforehand in r²SCAN+rVV10 in VASP. The learned potential PET-MAD ranked its faces and endings, and with D3 chose the arrangement, and but for magnetic metals and some other magnets set the film's thinning and inner displacements and each slab's far face, which DFT holds as they are. r²SCAN+rVV10 in our DFT code (PAW, 480 eV, dipole correction) relaxed up to 6 Å on each side of the interface, and the same atoms of each slab alone, for up to three pairs of endings. The values are those of the pair with the highest work of separation less the cost of its two cuts, which is the potential's less what the bare slabs gain in DFT. Band edges are those of the unstrained bulk crystals in HSE06, plus any spin–orbit shift from r²SCAN in VASP, lined up by the atoms' potentials in each slab's middle, and followed to the interface along any field there.", "check_against_measurements": {"summary": "The barriers were compared with published measurements on 249 pairs, whatever face was measured and with a pair's two barriers related by its measured gap, and were 0.45 eV off for electrons and 0.53 for holes (root mean square), with the largest misses on wide gaps. Their differences between two substrates under one metal beat predicting none, though for electrons only narrowly without the gaps of over 5 eV, but those between two metals on one substrate didn't: they were 0.44 eV off against 0.38, though 70% of those measured at 0.2 eV or more had the right sign. The works were compared with those of 62 pairs, mostly from liquid drops on ceramics or glass and then raised by 28% (the median by which the solid metals' calculated surface energies exceed their liquids' measured surface tensions), and were 0.76 J/m² too high on average, most of all on nitrides, SiC and diamond, and their differences were worse than predicting none (1.04 against 0.54 J/m²). The dipole is unchecked. Where two metals' barriers were calculated to differ by 0.65 eV or more, the measured difference was typically a third of that, so a ranking of metals is the calculation's, and may not hold in real contacts. The 25 electron barriers that were calculated at 0.6 eV or less, with 1.5 eV or more for holes, were 0.5 eV too low on average. About a fifth of the library was added after this comparison: most of its magnets, ordered alloys and semimetals, every crystal of over 24 atoms, and those with Pr, Nd or a noble gas. Eleven electron barriers with those metals, seven of them Cr's, were then 0.77 eV off, or 0.43 without Cr on BN, which was 2.2 eV too low. Three more were stopped unfinished.", "properties": {"electron barrier": {"bar": "missed, with an error in a change of substrate of 0.63 eV, against a bar of 0.40 and 1.31 for predicting no change", "least_change_taken_as_resolved": "0.65 eV"}, "hole barrier": {"bar": "missed, with an error in a change of substrate of 0.80 eV, against a bar of 0.40 and 1.71 for predicting no change", "least_change_taken_as_resolved": "0.8 eV"}}, "failed": {"a barrier's change between two metals on one substrate": "an error of 0.44 eV, against a bar of 0.40 and 0.38 for predicting no change", "work of separation": "an error in a change of 1.04 J/m², against a bar of 0.45 and 0.54 for predicting no change"}}, "known_limit": "Against measurements of liquid metals on crystals with a gap, this method's works of separation did worse than predicting no change. They are those of ideal, clean faces, and can be many times the measured ones, above all on diamond, SiC and nitrides.", "warnings": ["The 4f electrons of Nd are held in the core, as for a trivalent atom, by pslibrary's PAW files with an added f projector that was set by agreement with VASP.", "Nothing tests how far the two crystals would react in time, or whether this interface could be grown. Other faces, endings or oxygen contents can give very different values."], "caution": "Some of these results are doubtful; see the notes after them.", "substrate": {"formula": "HfSiO4", "space_group": "I4_1/amd", "lattice_lengths_A": [6.557, 6.557, 5.963], "face": "(101)", "cells_in_the_ending": 1, "outer_planes_before_relaxing": "Hf, O₃ at 0.4 Å, SiO at 1.1 Å, SiO at 2.2 Å", "on_the_relaxed_bare_face": "each element's outermost atom lies at a depth of 0.0 Å for O, 0.2 Å for Hf and 0.8 Å for Si", "hse06_gap_eV": 7.29, "r2scan_rvv10_gap_without_spin_orbit_coupling_eV": 6.06, "spin_orbit_coupling_included": true, "bare_ionisation_energy_eV": 7.26, "bare_electron_affinity_eV": -0.03}, "film": {"formula": "NdCd", "space_group": "Pm-3m", "lattice_lengths_A": [3.823, 3.823, 3.823], "face": "(100)", "cells_in_the_ending": 1, "outer_planes_before_relaxing": "Nd, Cd at 1.9 Å", "on_the_relaxed_bare_face": "each element's outermost atom lies at a depth of 0.0 Å for Nd and 1.8 Å for Cd", "note": "The lattice lengths are the unstrained crystal's, and the bare levels the strained film's.", "bare_work_function_eV": 2.9}, "fit": "6 cells of NdCd(100) on 3 of HfSiO₄(101), with [011] along [1-1-1], in 87.2 Å² and 228 atoms; the film is strained by +2.8% and −3.3% in the plane and +0.6% along its normal", "values": {"electron_barrier_eV": 1.87, "hole_barrier_eV": 5.42, "work_of_separation_J_per_m2": 1.86, "shortest_distance_across_A": 2.4, "interface_dipole_eV": 1.06}, "standard_errors": {}, "definitions": {"electron_barrier_eV": "The substrate's conduction edge less the Fermi level.", "hole_barrier_eV": "The Fermi level less the substrate's valence edge.", "work_of_separation_J_per_m2": "The energy to part the interface into two relaxed slabs, with the film still strained.", "shortest_distance_across_A": "The shortest distance between an atom of the substrate and one of the film.", "interface_dipole_eV": "How far joining raises the film's levels against the substrate's, from where a common vacuum level puts them."}, "search": ["the learned potential PET-MAD, with D3's dispersion, relaxed 32 placings of 2 pairs of endings, and has a work of separation of 2.03 J/m² for this one", "HfSiO₄ ends, before relaxing and in one cell of its face, in Hf, O₃ at 0.4 Å, SiO at 1.1 Å, SiO at 2.2 Å", "NdCd ends, before relaxing and in one cell of its face, in Nd, Cd at 1.9 Å", "the potential has no spin, and was given La in place of Nd"], "other_endings": ["in the same DFT with NdCd ending in Cd, Nd at 1.9 Å, which ranks 0.96 J/m² behind: electron barrier 3.14 eV, hole barrier 4.15 eV, dipole +0.89 eV and work of separation 0.96 J/m², with a bare work function of 4.00 eV for NdCd and Cd–O nearest across (its joined cell's furthest atom, of Nd, moved 0.90 Å)"], "bonding": "shortest distance across 2.40 Å (Nd–O, the film's atom first); contacts within 1.17 times their covalent radii and 0.7 Å of both atoms' shortest: Nd–O 19.5 per nm² at 2.40–3.12 Å, Nd–Si 2.3 per nm² at 3.01–3.29 Å, Nd–Hf 4.6 per nm² at 3.02–3.28 Å, Cd–Hf 2.3 per nm² at 3.25–3.31 Å", "structure": {"cell_A": [[5.512, 0.0, 0.0], [-0.675, 15.814, 0.0], [0.0, 0.0, 50.4]], "symbols": "Hf O O O O Si Si O O O O Hf Hf O O O O Si Si O O O O Hf Hf O O O O Si Si O O O O Hf Hf O O O O Si Si O O O O Hf Hf O O O O Si Si O O O O Hf Hf O O O O Si Si O O O O Hf Hf O O O O Si Si O O O O Hf Hf O O O O Si Si O O O O Hf Hf O O O O Si Si O O O O Hf Hf O O O O Si Si O O O O Hf Hf O O O O Si Si O O O O Hf Hf O O O O Si Si O O O O Hf Hf O O O O Si Si O O O O Hf Hf O O O O Si Si O O O O Hf Hf O O O O Si Si O O O O Hf Cd Nd Cd Nd Cd Nd Cd Nd Cd Nd Cd Nd Cd Nd Cd Nd Cd Nd Cd Nd Cd Nd Cd Nd Cd Nd Cd Nd Cd Nd Cd Nd Cd Nd Cd Nd Cd Nd Cd Nd Cd Nd Cd Nd Cd Nd Cd Nd", "substrate_atoms": 180, "positions_from_the_learned_potential_A": [[4.5, 3.33, 7.04], [3.13, 4.77, 6.87], [-0.03, 1.6, 6.88], [2.88, 2.13, 7.33], [0.55, 4.49, 7.69], [0.28, 0.2, 7.62], [2.95, 2.19, 8.91], [4.29, 3.17, 9.06], [0.4, 0.3, 9.29], [1.69, 2.77, 9.72], [3.14, 0.81, 9.72], [0.31, 4.31, 10.01], [1.39, 1.03, 11.08], [-0.04, 2.54, 11.43], [4.03, 4.49, 11.43], [1.27, 5.02, 11.7], [2.86, 2.11, 12.19], [4.16, 3.08, 12.21], [1.41, 5.12, 13.31], [1.1, 0.81, 13.33], [4.3, 3.18, 13.82], [4.0, 0.39, 14.11], [1.55, 3.71, 14.11], [2.55, 1.89, 14.41], [5.31, 3.93, 15.51], [2.24, 0.15, 15.82], [0.8, 2.1, 15.82], [3.55, 2.63, 16.11], [1.25, 5.0, 16.6], [0.94, 0.69, 16.62], [3.69, 2.73, 17.72], [5.0, 3.7, 17.74], [1.08, 0.8, 18.23], [2.39, 3.28, 18.52], [3.83, 1.33, 18.52], [0.94, 4.77, 18.82], [2.08, 1.54, 19.93], [0.63, 3.03, 20.23], [4.7, 4.99, 20.23], [0.33, 0.24, 20.52], [3.53, 2.61, 21.01], [4.84, 3.58, 21.03], [0.47, 0.35, 22.13], [1.77, 1.31, 22.15], [4.96, 3.69, 22.65], [4.68, 0.89, 22.94], [2.21, 4.22, 22.93], [3.22, 2.37, 23.21], [0.47, 4.42, 24.29], [2.96, 0.67, 24.71], [1.49, 2.63, 24.67], [4.25, 3.19, 24.99], [0.35, 0.22, 25.33], [1.63, 1.22, 25.46], [4.41, 3.16, 26.6], [0.19, 4.14, 26.77], [1.66, 1.38, 27.07], [3.24, 3.85, 27.52], [4.46, 1.71, 27.29], [0.04, 0.0, 27.5], [0.6, 8.6, 7.04], [4.74, 10.04, 6.87], [1.58, 6.87, 6.88], [4.49, 7.4, 7.33], [2.16, 9.76, 7.69], [1.89, 5.48, 7.62], [4.57, 7.46, 8.91], [0.39, 8.45, 9.06], [2.02, 5.57, 9.29], [3.3, 8.04, 9.72], [4.75, 6.08, 9.72], [1.92, 9.58, 10.01], [3.0, 6.3, 11.08], [1.57, 7.81, 11.43], [0.13, 9.76, 11.43], [2.88, 10.29, 11.7], [4.47, 7.39, 12.19], [0.26, 8.35, 12.21], [3.02, 10.39, 13.31], [2.71, 6.08, 13.33], [0.4, 8.45, 13.82], [0.1, 5.66, 14.11], [3.16, 8.98, 14.11], [4.16, 7.16, 14.41], [1.41, 9.2, 15.51], [3.85, 5.42, 15.82], [2.41, 7.37, 15.82], [5.17, 7.9, 16.11], [2.86, 10.27, 16.6], [2.55, 5.96, 16.62], [-0.21, 8.0, 17.72], [1.1, 8.97, 17.74], [2.69, 6.07, 18.23], [4.0, 8.55, 18.52], [-0.07, 6.6, 18.52], [2.55, 10.04, 18.82], [3.69, 6.81, 19.93], [2.24, 8.31, 20.23], [0.8, 10.26, 20.23], [1.94, 5.51, 20.52], [5.15, 7.89, 21.01], [0.94, 8.85, 21.03], [2.08, 5.62, 22.13], [3.38, 6.58, 22.15], [1.04, 8.92, 22.67], [0.79, 6.17, 22.95], [3.83, 9.48, 22.94], [4.83, 7.65, 23.23], [2.05, 9.69, 24.26], [4.59, 5.97, 24.71], [3.11, 7.92, 24.74], [0.39, 8.45, 25.15], [1.98, 5.5, 25.36], [3.27, 6.5, 25.48], [0.32, 8.44, 26.79], [1.56, 9.45, 27.24], [3.39, 6.56, 27.11], [4.5, 9.08, 27.5], [0.68, 7.01, 27.51], [1.78, 5.23, 27.46], [2.21, 13.87, 7.04], [0.84, 15.31, 6.87], [3.19, 12.14, 6.88], [0.59, 12.67, 7.33], [3.77, 15.03, 7.69], [3.5, 10.75, 7.62], [0.67, 12.73, 8.91], [2.0, 13.72, 9.06], [3.63, 10.84, 9.29], [4.91, 13.31, 9.72], [0.85, 11.35, 9.72], [3.53, 14.85, 10.01], [4.61, 11.57, 11.08], [3.19, 13.08, 11.43], [1.74, 15.03, 11.43], [4.49, 15.56, 11.7], [0.57, 12.66, 12.19], [1.87, 13.62, 12.21], [4.63, 15.66, 13.31], [4.32, 11.35, 13.33], [2.01, 13.72, 13.82], [1.71, 10.93, 14.11], [4.77, 14.25, 14.11], [0.26, 12.43, 14.41], [3.02, 14.47, 15.51], [-0.05, 10.69, 15.82], [4.02, 12.64, 15.82], [1.27, 13.17, 16.11], [4.47, 15.54, 16.6], [4.16, 11.24, 16.62], [1.41, 13.27, 17.72], [2.71, 14.24, 17.74], [4.3, 11.34, 18.23], [0.1, 13.82, 18.52], [1.55, 11.87, 18.52], [4.16, 15.31, 18.82], [-0.21, 12.08, 19.93], [3.85, 13.58, 20.23], [2.41, 15.53, 20.23], [3.55, 10.79, 20.52], [1.25, 13.16, 21.01], [2.55, 14.12, 21.03], [3.69, 10.89, 22.13], [5.0, 11.85, 22.15], [2.68, 14.22, 22.65], [2.38, 11.41, 22.93], [-0.08, 14.75, 22.93], [0.92, 12.93, 23.2], [3.69, 14.95, 24.32], [0.65, 11.16, 24.71], [4.69, 13.11, 24.65], [1.91, 13.68, 24.95], [3.48, 10.76, 25.36], [4.83, 11.72, 25.45], [2.02, 13.79, 26.55], [3.42, 14.64, 26.66], [4.93, 11.78, 27.07], [0.89, 14.5, 27.42], [2.17, 12.41, 27.41], [3.17, 10.69, 27.46], [2.87, 0.09, 43.53], [0.11, 0.09, 41.6], [2.87, 0.1, 39.56], [0.11, 0.1, 37.53], [2.86, 0.1, 35.61], [0.07, 0.13, 33.86], [2.79, 0.08, 32.17], [0.01, 0.1, 30.89], [2.64, 5.36, 43.53], [-0.11, 5.36, 41.6], [2.64, 5.37, 39.56], [-0.12, 5.37, 37.53], [2.64, 5.37, 35.61], [5.26, 5.49, 33.49], [2.05, 5.22, 30.92], [4.77, 5.46, 29.22], [-0.0, 2.72, 43.53], [2.75, 2.72, 41.6], [0.0, 2.73, 39.56], [2.75, 2.73, 37.53], [-0.0, 2.73, 35.61], [2.66, 2.97, 33.34], [-0.12, 3.12, 31.34], [2.75, 1.98, 29.17], [2.42, 10.63, 43.53], [-0.34, 10.63, 41.6], [2.42, 10.64, 39.56], [-0.34, 10.64, 37.53], [2.41, 10.64, 35.61], [-0.2, 10.46, 33.53], [2.94, 10.69, 31.07], [0.21, 10.82, 29.3], [-0.22, 7.99, 43.53], [2.53, 7.99, 41.6], [-0.22, 8.0, 39.56], [2.53, 8.0, 37.53], [-0.23, 8.0, 35.61], [2.55, 7.95, 33.36], [-0.17, 8.05, 31.26], [2.62, 7.97, 29.26], [-0.45, 13.26, 43.53], [2.3, 13.26, 41.6], [-0.45, 13.27, 39.56], [2.3, 13.27, 37.53], [-0.45, 13.27, 35.61], [2.37, 13.06, 33.52], [-0.35, 12.98, 31.61], [2.4, 13.78, 29.61]], "relaxed_positions_A": [[4.5, 3.33, 7.04], [3.13, 4.77, 6.87], [-0.03, 1.6, 6.88], [2.88, 2.13, 7.33], [0.55, 4.49, 7.69], [0.28, 0.2, 7.62], [2.95, 2.19, 8.91], [4.29, 3.17, 9.06], [0.4, 0.3, 9.29], [1.69, 2.77, 9.72], [3.14, 0.81, 9.72], [0.31, 4.31, 10.01], [1.39, 1.03, 11.08], [-0.04, 2.54, 11.43], [4.03, 4.49, 11.43], [1.27, 5.02, 11.7], [2.86, 2.11, 12.19], [4.16, 3.08, 12.21], [1.41, 5.12, 13.31], [1.1, 0.81, 13.33], [4.3, 3.18, 13.82], [4.0, 0.39, 14.11], [1.55, 3.71, 14.11], [2.55, 1.89, 14.41], [5.31, 3.93, 15.51], [2.24, 0.15, 15.82], [0.8, 2.1, 15.82], [3.55, 2.63, 16.11], [1.25, 5.0, 16.6], [0.94, 0.69, 16.62], [3.69, 2.73, 17.72], [5.0, 3.7, 17.74], [1.08, 0.8, 18.23], [2.39, 3.28, 18.52], [3.83, 1.33, 18.52], [0.94, 4.77, 18.82], [2.08, 1.54, 19.93], [0.63, 3.03, 20.23], [4.7, 4.99, 20.23], [0.33, 0.24, 20.52], [3.53, 2.61, 21.01], [4.84, 3.58, 21.03], [0.47, 0.35, 22.13], [1.77, 1.31, 22.15], [4.97, 3.7, 22.64], [4.67, 0.89, 22.9], [2.21, 4.21, 22.9], [3.23, 2.38, 23.24], [0.48, 4.42, 24.32], [2.96, 0.67, 24.68], [1.48, 2.61, 24.61], [4.2, 3.2, 24.95], [0.37, 0.22, 25.27], [1.63, 1.22, 25.45], [4.42, 3.16, 26.56], [0.23, 4.12, 26.57], [1.64, 1.42, 27.05], [3.32, 3.91, 27.51], [4.43, 1.71, 27.2], [0.04, 0.02, 27.54], [0.6, 8.6, 7.04], [4.74, 10.04, 6.87], [1.58, 6.87, 6.88], [4.49, 7.4, 7.33], [2.16, 9.76, 7.69], [1.89, 5.48, 7.62], [4.57, 7.46, 8.91], [0.39, 8.45, 9.06], [2.02, 5.57, 9.29], [3.3, 8.04, 9.72], [4.75, 6.08, 9.72], [1.92, 9.58, 10.01], [3.0, 6.3, 11.08], [1.57, 7.81, 11.43], [0.13, 9.76, 11.43], [2.88, 10.29, 11.7], [4.47, 7.39, 12.19], [0.26, 8.35, 12.21], [3.02, 10.39, 13.31], [2.71, 6.08, 13.33], [0.4, 8.45, 13.82], [0.1, 5.66, 14.11], [3.16, 8.98, 14.11], [4.16, 7.16, 14.41], [1.41, 9.2, 15.51], [3.85, 5.42, 15.82], [2.41, 7.37, 15.82], [5.17, 7.9, 16.11], [2.86, 10.27, 16.6], [2.55, 5.96, 16.62], [-0.21, 8.0, 17.72], [1.1, 8.97, 17.74], [2.69, 6.07, 18.23], [4.0, 8.55, 18.52], [-0.07, 6.6, 18.52], [2.55, 10.04, 18.82], [3.69, 6.81, 19.93], [2.24, 8.31, 20.23], [0.8, 10.26, 20.23], [1.94, 5.51, 20.52], [5.15, 7.89, 21.01], [0.94, 8.85, 21.03], [2.08, 5.62, 22.13], [3.38, 6.58, 22.15], [1.06, 8.93, 22.66], [0.78, 6.18, 22.92], [3.83, 9.47, 22.92], [4.84, 7.66, 23.29], [2.06, 9.7, 24.29], [4.58, 5.99, 24.71], [3.12, 7.93, 24.73], [0.4, 8.46, 25.13], [1.98, 5.51, 25.34], [3.25, 6.51, 25.51], [0.33, 8.44, 26.79], [1.58, 9.43, 27.25], [3.35, 6.58, 27.13], [4.51, 9.09, 27.46], [0.65, 6.99, 27.47], [1.74, 5.18, 27.51], [2.21, 13.87, 7.04], [0.84, 15.31, 6.87], [3.19, 12.14, 6.88], [0.59, 12.67, 7.33], [3.77, 15.03, 7.69], [3.5, 10.75, 7.62], [0.67, 12.73, 8.91], [2.0, 13.72, 9.06], [3.63, 10.84, 9.29], [4.91, 13.31, 9.72], [0.85, 11.35, 9.72], [3.53, 14.85, 10.01], [4.61, 11.57, 11.08], [3.19, 13.08, 11.43], [1.74, 15.03, 11.43], [4.49, 15.56, 11.7], [0.57, 12.66, 12.19], [1.87, 13.62, 12.21], [4.63, 15.66, 13.31], [4.32, 11.35, 13.33], [2.01, 13.72, 13.82], [1.71, 10.93, 14.11], [4.77, 14.25, 14.11], [0.26, 12.43, 14.41], [3.02, 14.47, 15.51], [-0.05, 10.69, 15.82], [4.02, 12.64, 15.82], [1.27, 13.17, 16.11], [4.47, 15.54, 16.6], [4.16, 11.24, 16.62], [1.41, 13.27, 17.72], [2.71, 14.24, 17.74], [4.3, 11.34, 18.23], [0.1, 13.82, 18.52], [1.55, 11.87, 18.52], [4.16, 15.31, 18.82], [-0.21, 12.08, 19.93], [3.85, 13.58, 20.23], [2.41, 15.53, 20.23], [3.55, 10.79, 20.52], [1.25, 13.16, 21.01], [2.55, 14.12, 21.03], [3.69, 10.89, 22.13], [5.0, 11.85, 22.15], [2.69, 14.22, 22.64], [2.36, 11.41, 22.89], [-0.08, 14.74, 22.89], [0.93, 12.94, 23.23], [3.71, 14.96, 24.34], [0.63, 11.15, 24.67], [4.7, 13.1, 24.63], [1.93, 13.64, 24.92], [3.47, 10.78, 25.35], [4.83, 11.71, 25.45], [2.06, 13.79, 26.52], [3.45, 14.65, 26.54], [4.96, 11.77, 27.06], [0.92, 14.53, 27.34], [2.21, 12.44, 27.41], [3.19, 10.71, 27.56], [2.77, 0.12, 43.14], [0.01, 0.12, 41.22], [2.77, 0.13, 39.18], [0.01, 0.13, 37.14], [2.76, 0.13, 35.22], [-0.02, 0.11, 33.62], [2.71, 0.16, 32.02], [-0.05, 0.18, 30.7], [2.54, 5.39, 43.14], [-0.22, 5.39, 41.22], [2.54, 5.4, 39.18], [-0.22, 5.4, 37.14], [2.54, 5.4, 35.22], [5.21, 5.56, 33.23], [2.01, 5.23, 30.81], [4.73, 5.63, 29.1], [-0.1, 2.76, 43.14], [2.65, 2.76, 41.22], [-0.1, 2.77, 39.18], [2.65, 2.77, 37.14], [-0.11, 2.77, 35.22], [2.64, 3.01, 33.16], [-0.15, 3.2, 31.08], [2.75, 1.99, 29.09], [2.32, 10.67, 43.14], [-0.44, 10.67, 41.22], [2.32, 10.68, 39.18], [-0.44, 10.67, 37.14], [2.31, 10.67, 35.22], [-0.35, 10.57, 33.3], [2.97, 10.79, 30.8], [0.25, 10.81, 29.17], [-0.33, 8.03, 43.14], [2.43, 8.03, 41.22], [-0.33, 8.04, 39.18], [2.42, 8.04, 37.14], [-0.33, 8.04, 35.22], [2.46, 8.03, 33.08], [-0.26, 8.15, 31.15], [2.5, 7.96, 29.21], [-0.55, 13.3, 43.14], [2.2, 13.3, 41.22], [-0.55, 13.31, 39.18], [2.2, 13.31, 37.14], [-0.56, 13.31, 35.22], [2.19, 13.11, 33.25], [-0.58, 13.03, 31.34], [2.06, 13.93, 29.52]], "largest_force_eV_per_A": 0.065}, "notes_on_the_results": {"warnings": ["The joined cell has rearranged, moving an atom of Nd in NdCd by 1.2 Å, and another search could end elsewhere."]}, "run_times": ["structure search with the learned potential PET-MAD and D3 (228 atoms): 1,046 s on 16 vCPUs (AMD EPYC).", "r²SCAN+rVV10 potentials and edges of a bulk crystal in our DFT code (12 atoms): 7 s on 16 vCPUs (AMD EPYC).", "HSE06 band edges of a bulk crystal in our DFT code (12 atoms): 29 s on 16 vCPUs (Intel Xeon).", "r²SCAN+rVV10 relaxation of a slab in our DFT code, 4 runs (48 to 228 atoms): 222 to 3,558 s each on 16 vCPUs (AMD EPYC).", "r²SCAN+rVV10 single point of a slab in our DFT code, 2 runs (228 atoms): 263 to 318 s each on 60 vCPUs (Intel Xeon).", "r²SCAN+rVV10 single point of a slab in our DFT code, 2 runs (48 to 180 atoms): 78 to 250 s each on 16 vCPUs (AMD EPYC).", "r²SCAN+rVV10 relaxation of a slab in our DFT code (228 atoms): 6,057 s on 16 vCPUs (AMD EPYC).", "r²SCAN+rVV10 relaxation of a slab in our DFT code (48 atoms): 417 s on 16 vCPUs (AMD EPYC).", "r²SCAN+rVV10 single point of a slab in our DFT code (48 atoms): 496 s on 16 vCPUs (Intel Xeon)."]}